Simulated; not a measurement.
{"reaction": "TaHCl4 + AlH3 → TaH2Cl3 + AlH2Cl", "what": "Exchange of ligands in the gas: Cl on Ta changes places with H on the Al of AlH3.", "about": "One reaction of two uncharged molecules in the gas. The first is a precursor for atomic layer or chemical vapour deposition, a fragment of one or the product of its earlier exchanges, and the other a co-reactant, etchant, by-product or radical that it may meet. Such reactions run where doses overlap, and are only analogues of those on a surface. The reaction was listed by rule, so the same pair may react faster in another way, and its molecules may never have been made. Each is taken as a monomer, though some, such as BH3 and many of Al's, dimerise. Formulas show which atoms are joined, and no multiple bonds.", "method": {"program": "PySCF 2.15.1, in Gaussian basis sets with density fitting. Elements beyond Kr have scalar-relativistic core potentials, and lighter ones no relativity.", "search": "The learned potential OrbMol-v2 searched each molecule's shapes, conformers and spins. It sought the path from random guesses with the bonds half made, and by drawing the free molecules together, and followed each saddle down on both sides. Isomers of one complex are taken to interconvert freely.", "structures": "The lowest few forms of each molecule and the lowest path's saddles were relaxed in ωB97X-D3(BJ), in def2-TZVP with def2-SVP on C and H. So were that path's intermediates, and the reactants' complex and the deepest one where the potential binds them by over 34 kJ/mol, in one whole spin. That functional also gave the harmonic vibrations (by finite differences), the dipoles, the Mayer bond orders and the Hirshfeld charges, whose free atoms are spherical, spin-restricted Hartree–Fock ones.", "energies": "Single points on those structures in def2-TZVPD, with no counterpoise correction. ωB97M-V is the main method, and each molecule has the spin that is lowest in it. Open shells are unrestricted, and so is a singlet saddle, pair's complex or molecule with a partly filled d shell, where ωB97X-D3(BJ) finds that lower. Those states were tested for stability only in that functional, from which the others start. The d⁰ molecules of Cr, Ru and Os were tested too, unless a doubt says otherwise, but are taken as open shells only where all four functionals prefer that by 8 kJ/mol or more, since exact exchange favours it. Other singlet molecules are restricted and untested. r²SCAN has no exact exchange, and usually puts barriers too low. Spin–orbit coupling is left out, but for the levels of free O, OH and halogen atoms, which are from separate first-order PBE0 runs in our DFT code.", "CCSD(T)": "On restricted Hartree–Fock orbitals with a frozen core, in def2-TZVPP, plus MP2's change on going to def2-QZVPP. It isn't extrapolated to a complete basis. Transition metals' outer s and p shells, and the d shells of Ga to Br and In to I, are correlated in these valence bases with no counterpoise correction, which overbinds their saddles and complexes (by up to 26 kJ/mol, or 39%, in a few tests in MP2).", "thermal_terms": "Ideal gases at 1 bar, of rigid rotors with unscaled harmonic vibrations, each in one conformer. The entropy of modes under about 100 cm⁻¹ is damped by Grimme's formula. All the methods share these terms.", "rates": "Transition-state theory from the free reactants over each saddle, with Eckart's tunnelling. That is in series with their meeting, as hard spheres 5 Å across, and with the products' parting, by detailed balance with such a meeting (or for a single product, with its falling apart at kT/h). They're forward rates, in the limit of high pressure, with any complex in a steady state. An error of 10 kJ/mol changes one eightfold at 300 °C. The shared entropies' error can be tenfold too, and isn't in the spread."}, "known_errors": ["Against measurements on small molecules, ωB97M-V missed three of our five marks. Its reaction enthalpies are off by 7 kJ/mol on average (8%) in 27 cases with no transition metal, which passed, and by 20 (24%) in 14 with one, which missed. Its 16 rates of abstraction are off threefold on average, which passed. Its 12 other rates are off twentyfold, and their changes between like cases by 106%, which missed. The worst are its only two of transition metals: Ti(NMe2)4 with NH3 is ten million times too slow, for no known reason, and Fe(CO)4 with H2, which changes spin, 20,000 times too fast. Its 20 activation energies are off by 7 kJ/mol (42%), which missed. In that order CCSD(T), which lacks that Ti case, is off by 6%, 16%, elevenfold, eightfold and 21%. Four more cases have no calculated rate. Nearly all the rates are of silanes and germanes, and none is of Mo, W, Ru, Rh or Ir, nor of an exchange between centres, a silylation, an addition to an oxo or a transfer of O.", "In 47 random cases with a rate, most of them small, a separate search from other random starts gave one over ten times higher in 1 (2%), by 300,000 times, and over ten times lower in 2.", "DFT refines only the potential's lowest saddle for a stage, unless that fails. "], "molecules": {"TaHCl4": {"spin": "singlet", "reacting_bonds": ["Ta–Cl 2.27 Å, order 1.20"], "charges_e": ["Ta +0.58"], "dipole_D": 0.38, "symmetry_number": 2}, "AlH3": {"spin": "singlet", "reacting_bonds": ["Al–H 1.59 Å, order 0.95"], "charges_e": ["Al +0.49"], "dipole_D": 0.0, "symmetry_number": 6}, "TaH2Cl3": {"spin": "singlet", "reacting_bonds": ["Ta–H 1.74 Å, order 0.98"], "charges_e": ["Ta +0.57"], "dipole_D": 0.38, "symmetry_number": 2}, "AlH2Cl": {"spin": "singlet", "reacting_bonds": ["Al–Cl 2.10 Å, order 1.18"], "charges_e": ["Al +0.52"], "dipole_D": 1.3, "symmetry_number": 2}}, "reaction_enthalpy_at_298_K_kJ_mol": {"ωB97M-V": -21.4, "PW6B95-D3(BJ)": -16.0, "PBE0-D3(BJ)": -16.5, "r²SCAN-D4": -15.8, "CCSD(T)": -18.6, "range": "5.6 kJ/mol, 32% of their mean size", "signs": "agree"}, "of_which_zero_point_kJ_mol": 5.4, "reaction_entropy_at_298_K_J_mol_K": 16.7, "ωB97M-V_reaction_free_energy_at_1_bar_kJ_mol": {"100 °C": -27.7, "200 °C": -29.5, "300 °C": -31.2, "400 °C": -32.9}, "paths": [{"whole_spin": "singlet", "tries": 64, "path": "The lowest found. A lower one may exist.", "stages": [{"no_saddle_in_DFT": "On the potential the free reactants can fall together into the products' complex with no barrier. ωB97X-D3(BJ) single points at 25 places on that approach, from +0 to -153 kJ/mol over those molecules in their lowest spins, rise by 7 kJ/mol, so there may be a barrier of up to about that, but a search from their top found no saddle of this reaction."}], "lowest_complexes_found": [{"what": "the products' complex", "enthalpy_over_the_free_reactants_at_298_K_kJ_mol": {"ωB97M-V": -153.6, "PW6B95-D3(BJ)": -160.9, "PBE0-D3(BJ)": -162.4, "r²SCAN-D4": -157.0, "range": "8.8 kJ/mol, 6% of their mean size", "signs": "agree"}, "entropy_at_298_K_J_mol_K": -149.0, "parting": ["Ta–Cl 4.22 Å, order 0.00", "Al–H 1.72 Å, order 0.40"], "forming": ["Ta–H 1.87 Å, order 0.53", "Al–Cl 2.11 Å, order 1.16"], "other_bonds_between_the_two": ["Ta–Al 2.74 Å, order 0.49", "Ta–H 1.87 Å, order 0.53"], "charge_on_the_first_reactants_atoms_e": -0.09}, {"what": "the reactants' complex", "enthalpy_over_the_free_reactants_at_298_K_kJ_mol": {"ωB97M-V": -113.9, "PW6B95-D3(BJ)": -126.0, "PBE0-D3(BJ)": -124.8, "r²SCAN-D4": -124.5, "range": "12.1 kJ/mol, 10% of their mean size", "signs": "agree"}, "entropy_at_298_K_J_mol_K": -158.2, "parting": ["Ta–Cl 2.30 Å, order 1.21", "Al–H 1.72 Å, order 0.41"], "forming": ["Ta–H 1.90 Å, order 0.50", "Al–Cl 3.33 Å, order 0.00"], "other_bonds_between_the_two": ["Ta–Al 2.85 Å, order 0.38", "H–Al 1.72 Å, order 0.41"], "charge_on_the_first_reactants_atoms_e": 0.02}]}], "rates": {"no_saddle": "The methods enter only by the reaction's free energy, so their agreement says nothing of the rate's error.", "°C": [100, 200, 300, 400], "log10_rate_constant_cm3_per_molecule_and_s": {"ωB97M-V": [-9.4, -9.3, -9.3, -9.2], "PW6B95-D3(BJ)": [-9.4, -9.3, -9.3, -9.3], "PBE0-D3(BJ)": [-9.4, -9.3, -9.3, -9.3], "r²SCAN-D4": [-9.4, -9.3, -9.3, -9.3], "CCSD(T)": [-9.4, -9.3, -9.3, -9.3], "range": [0.0, 0.0, 0.0, 0.1]}, "ωB97M-V_log10_chance_per_collision": [0.0, 0.0, 0.0, 0.0], "ωB97M-V_limited_at_300_°C_by": "the reactants' meeting, so this is only a ceiling, and the need to line up can make the real rate far lower"}, "doubts": ["Some of these results are doubtful; see the notes after them."], "notes_on_the_results": {"doubts": ["A stage of the singlet path has no saddle in DFT, and its rate takes that stage to be no bottleneck.", "At 100 °C and 1 bar a complex's free energy in ωB97M-V is 70 kJ/mol under both the free reactants' and the products'. So once collisions have cooled it the pair can be held there, and the products may come far more slowly than this rate, which counts only free reactants."]}, "run_times": ["search over shapes, conformers and spins, with the learned potential OrbMol-v2, 4 runs (4 to 6 atoms): 13 to 31 s each on 4 vCPUs (AMD EPYC, Intel Xeon).", "ωB97X-D3(BJ) relaxations and vibrations, and single points in four functionals, in PySCF, 3 runs (6 atoms): 204 to 275 s each on 8 vCPUs (Intel Xeon).", "ωB97X-D3(BJ) relaxations and vibrations, and single points in four functionals, in PySCF, 2 runs (4 atoms): 15 to 25 s each on 4 vCPUs (AMD EPYC).", "search for a reaction's path, with the learned potential OrbMol-v2 (10 atoms): 242 s on 16 vCPUs (AMD EPYC).", "ωB97X-D3(BJ) single points along a path, and a saddle search from its top, in PySCF (10 atoms): 2,083 s on 8 vCPUs (AMD EPYC).", "ωB97X-D3(BJ) relaxation of a complex, its vibrations, and single points in four functionals, in PySCF, 2 runs (10 atoms): 599 to 625 s each on 8 vCPUs (AMD EPYC).", "CCSD(T) in a triple-zeta basis, and MP2 in that and a quadruple-zeta one, in PySCF, 2 runs (6 atoms): 424 to 535 s each on 8 vCPUs (AMD EPYC).", "CCSD(T) in a triple-zeta basis, and MP2 in that and a quadruple-zeta one, in PySCF, 2 runs (4 atoms): 7 to 17 s each on 4 vCPUs (AMD EPYC).", "search for forms with the ligands in other places, with the learned potential OrbMol-v2 (6 atoms): 31 s on 4 vCPUs (AMD EPYC)."]}